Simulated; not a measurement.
{"material": "I4/mmm Pt₂Si(100) on Fm-3m LaP(100)", "family": "metals on semiconductors and insulators", "design": {"substrate": "LaP", "film": "Pt2Si", "fit": 1}, "method": "One abrupt interface between two stoichiometric slabs in vacuum, at 0 K, with the film strained to the substrate. Indices are on the axes of each space group's standard setting. Each crystal was relaxed beforehand in r²SCAN+rVV10 in VASP. The learned potential PET-MAD ranked its faces and endings, and with D3 chose the arrangement, and but for magnetic metals and some other magnets set the film's thinning and inner displacements and each slab's far face, which DFT holds as they are. r²SCAN+rVV10 in our DFT code (PAW, 480 eV, dipole correction) relaxed up to 6 Å on each side of the interface, and the same atoms of each slab alone, for up to three pairs of endings. The values are those of the pair with the highest work of separation less the cost of its two cuts, which is the potential's less what the bare slabs gain in DFT. Band edges are those of the unstrained bulk crystals in HSE06, plus any spin–orbit shift from r²SCAN in VASP, lined up by the atoms' potentials in each slab's middle, and followed to the interface along any field there.", "check_against_measurements": {"summary": "The barriers were compared with published measurements on 249 pairs, whatever face was measured and with a pair's two barriers related by its measured gap, and were 0.45 eV off for electrons and 0.53 for holes (root mean square), with the largest misses on wide gaps. Their differences between two substrates under one metal beat predicting none, though for electrons only narrowly without the gaps of over 5 eV, but those between two metals on one substrate didn't: they were 0.44 eV off against 0.38, though 70% of those measured at 0.2 eV or more had the right sign. The works were compared with those of 62 pairs, mostly from liquid drops on ceramics or glass and then raised by 28% (the median by which the solid metals' calculated surface energies exceed their liquids' measured surface tensions), and were 0.76 J/m² too high on average, most of all on nitrides, SiC and diamond, and their differences were worse than predicting none (1.04 against 0.54 J/m²). The dipole is unchecked. Where two metals' barriers were calculated to differ by 0.65 eV or more, the measured difference was typically a third of that, so a ranking of metals is the calculation's, and may not hold in real contacts. The 25 electron barriers that were calculated at 0.6 eV or less, with 1.5 eV or more for holes, were 0.5 eV too low on average. About a fifth of the library was added after this comparison: most of its magnets, ordered alloys and semimetals, every crystal of over 24 atoms, and those with Pr, Nd or a noble gas. Eleven electron barriers with those metals, seven of them Cr's, were then 0.77 eV off, or 0.43 without Cr on BN, which was 2.2 eV too low. Three more were stopped unfinished.", "properties": {"electron barrier": {"bar": "missed, with an error in a change of substrate of 0.63 eV, against a bar of 0.40 and 1.31 for predicting no change", "least_change_taken_as_resolved": "0.65 eV"}, "hole barrier": {"bar": "missed, with an error in a change of substrate of 0.80 eV, against a bar of 0.40 and 1.71 for predicting no change", "least_change_taken_as_resolved": "0.8 eV"}}, "failed": {"a barrier's change between two metals on one substrate": "an error of 0.44 eV, against a bar of 0.40 and 0.38 for predicting no change", "work of separation": "an error in a change of 1.04 J/m², against a bar of 0.45 and 0.54 for predicting no change"}}, "known_limit": "Against measurements of liquid metals on crystals with a gap, this method's works of separation did worse than predicting no change. They are those of ideal, clean faces, and can be many times the measured ones, above all on diamond, SiC and nitrides. Our DFT code often warns that a k-mesh, which is shifted off Γ, lacks the crystal's symmetry. For 107 bulk crystals with that warning, the HSE06 gaps were within 0.1 eV of VASP's. Its effect on the slabs is untested.", "warnings": ["Nothing tests how far the two crystals would react in time, or whether this interface could be grown. Other faces, endings or oxygen contents can give very different values."], "caution": "Some of these results are doubtful; see the notes after them.", "substrate": {"formula": "LaP", "space_group": "Fm-3m", "lattice_lengths_A": [6.05, 6.05, 6.05], "face": "(100)", "cells_in_the_ending": 1, "outer_planes_before_relaxing": "LaP, LaP at 3.0 Å", "on_the_relaxed_bare_face": "each element's outermost atom lies at a depth of 0.0 Å for P and 0.0 Å for La", "hse06_gap_eV": 0.07, "r2scan_rvv10_gap_without_spin_orbit_coupling_eV": 0.05, "spin_orbit_coupling_included": true, "bare_ionisation_energy_eV": 3.98, "bare_electron_affinity_eV": 3.9}, "film": {"formula": "Pt2Si", "space_group": "I4/mmm", "lattice_lengths_A": [3.938, 3.938, 5.954], "face": "(100)", "cells_in_the_ending": 1, "outer_planes_before_relaxing": "Pt₂Si, Pt₂Si at 2.0 Å", "on_the_relaxed_bare_face": "each element's outermost atom lies at a depth of 0.0 Å for Si and 0.1 Å for Pt", "note": "The lattice lengths are the unstrained crystal's, and the bare levels the strained film's.", "bare_work_function_eV": 5.38}, "fit": "3 cells of Pt₂Si(100) on 4 of LaP(100), with [001] along [001], in 73.2 Å² and 118 atoms; the film is strained by +2.4% and +1.6% in the plane and −2.5% along its normal", "values": {"electron_barrier_eV": -0.3, "hole_barrier_eV": 0.38, "work_of_separation_J_per_m2": 1.82, "shortest_distance_across_A": 2.4, "interface_dipole_eV": 1.78}, "standard_errors": {"electron_barrier_eV": 0.3, "hole_barrier_eV": 0.3, "interface_dipole_eV": 0.3}, "definitions": {"electron_barrier_eV": "The substrate's conduction edge less the Fermi level.", "hole_barrier_eV": "The Fermi level less the substrate's valence edge.", "work_of_separation_J_per_m2": "The energy to part the interface into two relaxed slabs, with the film still strained.", "shortest_distance_across_A": "The shortest distance between an atom of the substrate and one of the film.", "interface_dipole_eV": "How far joining raises the film's levels against the substrate's, from where a common vacuum level puts them.", "standard_errors": "Rough allowances for tied endings, a field in a slab, charge in r²SCAN's bands or a semimetal's gap on the k-mesh. They aren't statistical, and leave out the method's own error."}, "search": ["the learned potential PET-MAD, with D3's dispersion, relaxed 32 placings, and has a work of separation of 1.90 J/m² for this one", "LaP ends, before relaxing and in one cell of its face, in LaP, LaP at 3.0 Å", "Pt₂Si ends, before relaxing and in one cell of its face, in Pt₂Si, Pt₂Si at 2.0 Å"], "other_endings": [], "bonding": "shortest distance across 2.40 Å (Pt–P, the film's atom first); contacts within 1.17 times their covalent radii and 0.7 Å of both atoms' shortest: Pt–P 5.5 per nm² at 2.40–2.61 Å, Si–P 1.4 per nm² at 2.51 Å, Pt–La 5.5 per nm² at 2.83–2.98 Å, Si–La 5.5 per nm² at 3.14–3.53 Å", "structure": {"cell_A": [[4.278, 4.278, 0.0], [-8.556, 8.556, 0.0], [0.0, 0.0, 46.08]], "symbols": "La P La P La P La P La P La P La P La P La P La P La P La P La P La P La P La P La P La P La P La P La P La P La P La P La P La P La P La P La P La P La P La P Pt Pt Si Pt Pt Si Pt Pt Si Pt Pt Si Pt Pt Si Pt Pt Si Pt Pt Si Pt Pt Si Pt Pt Si Pt Pt Si Pt Pt Si Pt Pt Si Pt Pt Si Pt Pt Si Pt Pt Si Pt Pt Si Pt Pt Si Pt Pt Si", "substrate_atoms": 64, "positions_from_the_learned_potential_A": [[-2.14, 6.43, 6.57], [-4.28, 4.29, 6.51], [-4.28, 4.29, 9.51], [-2.14, 6.42, 9.48], [-2.14, 6.42, 12.49], [-4.28, 4.28, 12.49], [-4.28, 4.28, 15.51], [-2.14, 6.42, 15.51], [-2.14, 6.42, 18.54], [-4.28, 4.28, 18.54], [-4.28, 4.28, 21.56], [-2.14, 6.42, 21.56], [-2.16, 6.42, 24.54], [0.0, 8.52, 24.56], [0.0, 8.54, 27.56], [-2.23, 6.38, 27.48], [-6.41, 6.43, 6.57], [-4.28, 8.56, 6.51], [-4.28, 8.56, 9.51], [-2.14, 10.7, 9.48], [-6.42, 6.42, 12.49], [-4.28, 8.56, 12.49], [-4.28, 8.56, 15.51], [-6.42, 6.42, 15.51], [-6.42, 6.42, 18.54], [-4.28, 8.56, 18.54], [-4.28, 8.56, 21.56], [-6.42, 6.42, 21.56], [-2.13, 10.67, 24.54], [-4.31, 8.57, 24.55], [-4.31, 8.53, 27.53], [-2.13, 10.65, 27.46], [2.14, 2.15, 6.57], [-0.0, 0.01, 6.51], [0.0, 0.01, 9.51], [2.13, 2.14, 9.48], [2.14, 2.14, 12.49], [0.0, 0.0, 12.49], [0.0, 0.0, 15.51], [2.14, 2.14, 15.51], [2.14, 2.14, 18.54], [0.0, 0.0, 18.54], [0.0, 0.0, 21.56], [2.14, 2.14, 21.56], [2.16, 2.17, 24.53], [-8.53, 8.57, 24.53], [-8.36, 8.61, 27.47], [2.15, 2.32, 27.76], [-2.14, 2.15, 6.57], [-0.0, 4.29, 6.51], [0.0, 4.29, 9.51], [2.13, 6.42, 9.48], [-2.14, 2.14, 12.49], [0.0, 4.28, 12.49], [0.0, 4.28, 15.51], [-2.14, 2.14, 15.51], [-2.14, 2.14, 18.54], [0.0, 4.28, 18.54], [0.0, 4.28, 21.56], [-2.14, 2.14, 21.56], [2.13, 6.38, 24.56], [-0.02, 4.25, 24.5], [-0.15, 4.29, 27.39], [2.17, 6.25, 27.63], [1.68, 6.7, 39.49], [-0.65, 4.37, 39.49], [-3.05, 4.82, 39.57], [-1.95, 5.93, 37.63], [0.12, 7.99, 37.63], [0.51, 5.54, 37.75], [1.59, 6.61, 35.74], [-0.57, 4.46, 35.74], [-3.05, 4.82, 35.75], [-1.93, 5.88, 33.85], [0.14, 8.03, 33.83], [0.53, 5.52, 33.84], [1.68, 6.64, 32.02], [-0.57, 4.41, 31.89], [-2.98, 4.85, 31.84], [-1.9, 5.85, 29.81], [-0.01, 7.88, 30.3], [0.57, 5.56, 30.17], [-1.18, 9.55, 39.49], [-3.5, 7.22, 39.49], [-5.91, 7.68, 39.57], [-4.8, 8.78, 37.63], [-2.73, 10.85, 37.63], [-2.34, 8.39, 37.75], [-1.26, 9.46, 35.74], [-3.42, 7.31, 35.74], [-5.91, 7.67, 35.75], [-4.84, 8.75, 33.82], [-2.75, 10.91, 33.82], [-2.34, 8.4, 33.84], [-1.25, 9.59, 31.99], [-3.41, 7.2, 32.01], [-6.0, 7.67, 31.8], [-4.6, 8.93, 30.33], [-2.74, 10.97, 29.76], [-2.31, 8.38, 30.22], [-4.03, 12.4, 39.49], [-6.36, 10.08, 39.49], [-0.2, 1.97, 39.57], [0.9, 3.08, 37.63], [2.97, 5.14, 37.63], [-5.19, 11.24, 37.75], [-4.11, 12.32, 35.74], [-6.27, 10.16, 35.74], [-0.2, 1.97, 35.75], [0.86, 3.05, 33.83], [3.03, 5.14, 33.83], [-5.21, 11.25, 33.82], [-4.16, 12.33, 31.8], [-6.35, 10.16, 31.96], [-0.19, 1.95, 31.8], [0.92, 3.09, 29.91], [2.94, 5.25, 29.85], [-5.25, 11.22, 29.93]], "relaxed_positions_A": [[-2.14, 6.43, 6.57], [-4.28, 4.29, 6.51], [-4.28, 4.29, 9.51], [-2.14, 6.42, 9.48], [-2.14, 6.42, 12.49], [-4.28, 4.28, 12.49], [-4.28, 4.28, 15.51], [-2.14, 6.42, 15.51], [-2.14, 6.42, 18.54], [-4.28, 4.28, 18.54], [-4.28, 4.28, 21.56], [-2.14, 6.42, 21.56], [-2.16, 6.42, 24.57], [-0.0, 8.52, 24.59], [-0.01, 8.53, 27.6], [-2.24, 6.37, 27.51], [-6.41, 6.43, 6.57], [-4.28, 8.56, 6.51], [-4.28, 8.56, 9.51], [-2.14, 10.7, 9.48], [-6.42, 6.42, 12.49], [-4.28, 8.56, 12.49], [-4.28, 8.56, 15.51], [-6.42, 6.42, 15.51], [-6.42, 6.42, 18.54], [-4.28, 8.56, 18.54], [-4.28, 8.56, 21.56], [-6.42, 6.42, 21.56], [-2.14, 10.68, 24.57], [-4.31, 8.58, 24.57], [-4.32, 8.53, 27.56], [-2.13, 10.68, 27.49], [2.14, 2.15, 6.57], [-0.0, 0.01, 6.51], [0.0, 0.01, 9.51], [2.13, 2.14, 9.48], [2.14, 2.14, 12.49], [0.0, 0.0, 12.49], [0.0, 0.0, 15.51], [2.14, 2.14, 15.51], [2.14, 2.14, 18.54], [0.0, 0.0, 18.54], [0.0, 0.0, 21.56], [2.14, 2.14, 21.56], [2.16, 2.17, 24.56], [-8.53, 8.58, 24.55], [-8.39, 8.62, 27.5], [2.15, 2.32, 27.78], [-2.14, 2.15, 6.57], [-0.0, 4.29, 6.51], [0.0, 4.29, 9.51], [2.13, 6.42, 9.48], [-2.14, 2.14, 12.49], [0.0, 4.28, 12.49], [0.0, 4.28, 15.51], [-2.14, 2.14, 15.51], [-2.14, 2.14, 18.54], [0.0, 4.28, 18.54], [0.0, 4.28, 21.56], [-2.14, 2.14, 21.56], [2.12, 6.39, 24.59], [-0.02, 4.25, 24.53], [-0.14, 4.27, 27.44], [2.17, 6.25, 27.65], [1.68, 6.7, 39.55], [-0.65, 4.37, 39.55], [-3.05, 4.82, 39.62], [-1.94, 5.93, 37.68], [0.12, 7.99, 37.68], [0.52, 5.54, 37.81], [1.6, 6.61, 35.8], [-0.56, 4.46, 35.8], [-3.05, 4.82, 35.81], [-1.93, 5.88, 33.89], [0.16, 8.05, 33.87], [0.53, 5.53, 33.9], [1.69, 6.63, 32.07], [-0.56, 4.42, 31.94], [-2.96, 4.85, 31.89], [-1.9, 5.92, 29.86], [0.0, 7.9, 30.36], [0.56, 5.57, 30.21], [-1.17, 9.55, 39.55], [-3.5, 7.22, 39.55], [-5.9, 7.68, 39.62], [-4.79, 8.78, 37.68], [-2.73, 10.85, 37.68], [-2.33, 8.39, 37.81], [-1.26, 9.46, 35.8], [-3.42, 7.31, 35.8], [-5.9, 7.67, 35.81], [-4.84, 8.73, 33.86], [-2.75, 10.91, 33.87], [-2.34, 8.4, 33.9], [-1.26, 9.59, 32.04], [-3.38, 7.22, 32.05], [-6.0, 7.69, 31.86], [-4.61, 8.91, 30.37], [-2.7, 10.89, 29.82], [-2.31, 8.4, 30.27], [-4.02, 12.4, 39.55], [-6.35, 10.08, 39.55], [-0.2, 1.97, 39.62], [0.91, 3.08, 37.68], [2.98, 5.14, 37.68], [-5.19, 11.24, 37.81], [-4.11, 12.32, 35.8], [-6.27, 10.16, 35.8], [-0.2, 1.97, 35.81], [0.86, 3.05, 33.88], [3.04, 5.14, 33.88], [-5.21, 11.23, 33.88], [-4.16, 12.31, 31.86], [-6.34, 10.17, 32.0], [-0.19, 1.94, 31.85], [0.92, 3.09, 29.96], [2.94, 5.23, 29.9], [-5.23, 11.21, 29.97]], "largest_force_eV_per_A": 0.021}, "notes_on_the_results": {"warnings": ["r²SCAN all but closes LaP's gap, so its edges are less sure.", "The Fermi level has reached r²SCAN's own conduction band, whose carriers hold it back, so the barriers are less sure. The edges are read just behind the relaxed atoms.", "A negative barrier's size isn't reliable, since the edges were corrected after the charge had settled, and the k-mesh misses the band's extremum. It means that there is little or no barrier, and that the other is about the gap."]}, "run_times": ["structure search with the learned potential PET-MAD and D3 (118 atoms): 106 s on 16 vCPUs (Intel Xeon).", "r²SCAN+rVV10 potentials and edges of a bulk crystal in our DFT code (2 atoms): 5 s on 16 vCPUs (AMD EPYC).", "HSE06 band edges of a bulk crystal in our DFT code (2 atoms): 6 s on 16 vCPUs (AMD EPYC).", "r²SCAN+rVV10 relaxation of a slab in our DFT code, 3 runs (54 to 118 atoms): 47 to 363 s each on 16 vCPUs (AMD EPYC).", "r²SCAN+rVV10 single point of a slab in our DFT code, 3 runs (54 to 118 atoms): 61 to 312 s each on 16 vCPUs (AMD EPYC, Intel Xeon)."]}